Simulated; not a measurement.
{"property": "segregation of a dopant, solute or vacancy to a planar fault", "host": "ZnO", "host_structure": "wurtzite", "fault": "prismatic stacking fault on (1 1 -2 0), with a shift of 1/2[1 -1 0 1]", "guest": "F on a site of O, at a charge of +1", "series": ["Guests on sites of O at the prismatic stacking fault on (1 1 -2 0), with a shift of 1/2[1 -1 0 1] in wurtzite ZnO"], "definition": "A segregation energy is that of the cell with the guest at a site, less that with it at the reference, 12.2 Å from the fault's middle. A negative one means that the fault binds the guest. The cell has a uniform background of opposite charge, and no free carriers. The record is for this charge alone, which needn't be the stable one.", "method": "r²SCAN, with plane waves and PAW, in a fixed periodic cell of 240 sites, in which the faults lie 24 Å apart and the guest 10.4 Å from its images. The learned potential PET-MAD, which knows no charge, relaxed 24 starts, with the guest or its neighbours pushed off each site. r²SCAN relaxed every atom, from each ideal site, shaken and without symmetry. The plane waves faded out smoothly about a cutoff of 570 eV, with Gaussian smearing of 0.01 eV, and energies are taken to zero width. The k-mesh was 2×2×1, shifted off Γ. The DFT code's search for lower electronic states ran on each final structure, and included magnetic ones. HSE06 and PBEsol repeated the main sites as single points on r²SCAN's structures, at 510 and 510 eV. The structures were scaled by 0.999 for PBEsol, which brings the pure host to that functional's own volume. There is no spin–orbit coupling, and no vibration or temperature. Neighbours are listed out to 2.40 Å, or to 1.22 times the nearest one's distance if that is more.", "known_errors": "No segregation energy has been checked against a measurement. Wider or longer cells moved ten guests' energies by 0.003 eV (3%) on average, and at most by 0.019. A search with about three times the starts, and harder shakes, changed one of 32 cases drawn at random by over 0.01 eV: an interstitial H, by 0.08. None of those guests had a lone pair.", "segregation_energy_on_the_site_nearest_the_fault's_middle_eV": {"r2SCAN": -0.321, "HSE06": -0.32, "PBEsol": -0.311}, "agreement": "The methods agree on the sign. They span 0.01, or 3% of their mean size.", "sites": [{"height_ang": -0.93, "segregation_energy_eV": {"r2SCAN": -0.321, "HSE06": -0.32, "PBEsol": -0.311}, "r2SCAN": {"without_the_guest": {"neighbours_ang": "1 Zn at 1.936, 1 Zn at 1.970, 1 Zn at 1.975, 1 Zn at 2.062", "bader_charge_e": -1.29}, "neighbours_ang": "1 Zn at 2.075, 2 Zn at 2.156, 1 Zn at 2.460", "move_off_the_site_ang": 0.11, "bader_charge_e": -0.81, "gap_on_a_mesh_that_misses_the_band_edges_eV": 1.96}}, {"height_ang": -2.54, "segregation_energy_eV": {"r2SCAN": 0.109, "HSE06": 0.117, "PBEsol": 0.105}, "r2SCAN": {"without_the_guest": {"neighbours_ang": "1 Zn at 1.932, 2 Zn at 1.973, 1 Zn at 1.976", "bader_charge_e": -1.29}, "neighbours_ang": "1 Zn at 2.066, 1 Zn at 2.174, 2 Zn at 2.188", "move_off_the_site_ang": 0.04, "bader_charge_e": -0.8, "gap_on_a_mesh_that_misses_the_band_edges_eV": 1.94}}, {"height_ang": 4.15, "segregation_energy_eV": {"r2SCAN": -0.016}, "r2SCAN": {"without_the_guest": {"neighbours_ang": "2 Zn at 1.969, 2 Zn at 1.976", "bader_charge_e": -1.29}, "neighbours_ang": "1 Zn at 2.154, 1 Zn at 2.162, 1 Zn at 2.179, 1 Zn at 2.203", "move_off_the_site_ang": 0.04, "bader_charge_e": -0.81, "gap_on_a_mesh_that_misses_the_band_edges_eV": 1.93}}, {"height_ang": -5.77, "segregation_energy_eV": {"r2SCAN": 0.003}, "r2SCAN": {"without_the_guest": {"neighbours_ang": "3 Zn at 1.970, 1 Zn at 1.979", "bader_charge_e": -1.29}, "neighbours_ang": "1 Zn at 2.162, 2 Zn at 2.170, 1 Zn at 2.189", "move_off_the_site_ang": 0.04, "bader_charge_e": -0.81, "gap_on_a_mesh_that_misses_the_band_edges_eV": 1.92}}, {"height_ang": 10.62, "segregation_energy_eV": {"r2SCAN": 0.0}, "r2SCAN": {"without_the_guest": {"neighbours_ang": "3 Zn at 1.971, 1 Zn at 1.979", "bader_charge_e": -1.29}, "neighbours_ang": "1 Zn at 2.162, 2 Zn at 2.169, 1 Zn at 2.190", "move_off_the_site_ang": 0.04, "bader_charge_e": -0.81, "gap_on_a_mesh_that_misses_the_band_edges_eV": 1.88}}, {"height_ang": 12.24, "role": "the reference", "stands_at_eV": 0.0, "r2SCAN": {"without_the_guest": {"neighbours_ang": "3 Zn at 1.971, 1 Zn at 1.979", "bader_charge_e": -1.29}, "neighbours_ang": "1 Zn at 2.162, 2 Zn at 2.170, 1 Zn at 2.189", "move_off_the_site_ang": 0.04, "bader_charge_e": -0.81, "gap_on_a_mesh_that_misses_the_band_edges_eV": 1.88}}], "clean_fault_r2SCAN": {"energy_mJ_per_m2": 522, "expansion_along_the_normal_ang": 0.215, "volume_for_each_site_ang3": 11.92}, "perfect_crystal_r2SCAN": {"space_group": "P6_3mc (186)", "unstrained_cell_to_which_the_indices_refer": {"a_ang": 3.236, "b_ang": 3.236, "c_ang": 5.212, "alpha": 90.0, "beta": 90.0, "gamma": 120.0}, "bulk_modulus_at_fixed_shape_and_sites_GPa": 150, "unstrained_gap_eV": 1.26}, "structures_r2SCAN": {"about": "The atoms are those nearest the guest, in Å from it, with z along the fault's normal.", "cell_ang": [[10.423, 0.0, 0.0], [0.0, 11.208, 0.0], [-2.606, 0.0, 24.482]], "at_a_height_of_-0.93_ang": ["F 0.000 0.000 0.000", "Zn -0.723 0.844 -1.752", "Zn -0.739 -0.242 2.009", "Zn 2.154 -0.114 -0.017", "Zn -0.737 -2.346 0.053", "O -0.038 -2.081 1.814", "O -0.043 2.644 -1.610", "O 2.541 0.761 -1.635", "O 2.563 -0.112 1.858", "O -2.653 0.736 -1.606", "O -2.653 -0.119 1.841", "O -0.047 -0.184 -3.230", "Zn -3.298 -0.157 -0.024", "O 2.558 -2.088 -0.016", "O -0.055 -2.965 -1.598", "O -2.657 -2.126 0.000", "Zn 1.963 -2.080 1.863", "O -0.038 0.755 3.468", "Zn -0.664 3.548 -0.015"], "at_the_reference": ["F 0.000 0.000 0.000", "Zn -0.682 -2.052 0.000", "Zn -0.681 1.027 1.786", "Zn -0.681 1.027 -1.786", "Zn 2.189 -0.004 0.000", "O -2.603 0.926 1.610", "O -2.603 0.926 -1.610", "O -2.606 -1.865 0.000", "O 2.601 0.933 1.626", "O 2.601 0.933 -1.626", "O 2.600 -1.882 0.000", "O 0.019 -2.796 1.626", "O 0.019 -2.796 -1.626", "O 0.024 -0.012 3.236", "O 0.023 -0.012 -3.236", "O 0.018 2.809 1.609", "O 0.018 2.809 -1.609", "Zn -3.253 -0.003 0.000"]}, "run_times": ["r²SCAN relaxation of the perfect crystal, in the DFT code (4 atoms): 13 s on 8 vCPUs (AMD EPYC).", "a search of a boundary's structures on the learned potential PET-MAD (60 atoms): 88 s on 16 vCPUs (AMD EPYC).", "r²SCAN relaxation of a fault, with single points of it and of the perfect crystal, in the DFT code (60 atoms): 965 s on 16 vCPUs (Intel Xeon).", "a search of a guest's sites and forms on the learned potential PET-MAD (240 atoms): 132 s on 16 vCPUs (AMD EPYC).", "r²SCAN runs of the wide cell without a guest, in the DFT code, 2 runs (240 atoms): 22 to 194 s each on 16 vCPUs (AMD EPYC).", "r²SCAN relaxation and single point of a guest at one site, in the DFT code, 6 runs (240 atoms): 489 to 789 s each on 16 vCPUs (AMD EPYC, Intel Xeon).", "HSE06 single points on r²SCAN's structures, in the DFT code (240 atoms): 5,928 s on 32 vCPUs (Intel Xeon).", "PBEsol search for the perfect crystal's volume, in the DFT code (4 atoms): 4 s on 8 vCPUs (AMD EPYC).", "PBEsol single points on r²SCAN's structures, in the DFT code, 3 runs (240 atoms): 296 to 418 s each on 16 vCPUs (AMD EPYC 9755, Intel Xeon, Intel Xeon 6975P-C)."]}